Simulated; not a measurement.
{"formula": "TiAuZn", "space_group": "P6_3/mmc", "property": "Bader charges", "method": {"name": "r²SCAN, with Bader's analysis of the density", "program": "our DFT code", "known_error": "In our tests on over 100 crystals, our DFT code's and VASP's mean charges of an element differed by 0.01 e in the median, and by about 0.3 e at most, in perchlorates, where our DFT code's match a calculation with all the electrons."}, "notes": ["A Bader charge is not an oxidation state: in a salt it's usually smaller, and in an alloy it also counts how the atoms share the space.", "Our own script averages the atoms' charges, and gives any maximum of the density on a bond between two like atoms of a non-metal or metalloid to those atoms.", "Electrons between the atoms, as in an electride, count as an atom's unless the density has a maximum there.", "The values leave out spin–orbit coupling."], "caution": "The crystal's structure or ground state is in some doubt; see the notes after the results.", "values": {"mean_charges_e": {"Ti": 1.32, "Au": -1.42, "Zn": 0.1}, "mean_basin_volumes_Å3": {"Ti": 11.1, "Au": 23.2, "Zn": 13.2}}, "structure": {"cell": {"a": 4.431, "c": 5.586}, "sites": [["Ti", "2a", 0, 0, 0], ["Au", "2c", "1/3", "2/3", 0.25], ["Zn", "2d", "1/3", "2/3", 0.75]], "relaxed_in": "r²SCAN", "starting_structure": "a guess, made by putting other elements into another crystal's structure, and relaxing or resizing it with learned potentials"}, "ground_state": {"method": "r²SCAN", "program": "our DFT code", "energy_above_hull_meV_per_atom": 0, "magnetic_order": "antiferromagnetic"}, "notes_on_the_results": {"notes": ["The remaining notes are on the crystal's structure and ground state.", "Only some starts reach its moments, and DFT often gives such a metal moments that the real one lacks, so this one's may not be real.", "In its magnetic order, a distortion shifts atoms by up to 0.03 Å, which is averaged out in the structure that is given."]}, "run_times": {"this_property": ["Our DFT code, r²SCAN single point with Bader charges (12 atoms, 864 k-points, spin-polarised): 64 s on 16 vCPUs (AMD EPYC)."]}}